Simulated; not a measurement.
{"title": "Ordered monolayers of R–PO(OH)₂ (R = 1H,1H,2H,2H-perfluorohexyl) on bare monoclinic HfO₂(001)", "method": "Plane-wave PAW DFT in VASP 6.6.1, at 0 K with no vibrations. rev-vdW-DF2 relaxed the structures, and r²SCAN+rVV10, optB88-vdW and BEEF-vdW are single points on those. The three vdW-DFs use VASP's recommended PAW datasets at 500 eV, and r²SCAN+rVV10 harder ones at 600 eV. The single points have real-space projectors, a dipole correction and on a metal a finer mesh of k-points than the relaxations. Smearing is Gaussian, of 0.15 eV on a metal and otherwise 0.03, and energies are extrapolated to none. At each density, rigid molecules with extended chains were packed from random starts, the learned potential PET-MAD-S with D3 relaxed and varied the best of those, and DFT relaxed the lowest few. The free molecule is the lowest of up to four conformers, with its chain extended. A second search on the potential began from the lowest arrangements of the heads and their protons that it had found with ethyl tails.", "known_errors": "This kind of calculation missed our marks against measured monolayers, each of which was compared at its measured density, or else at the one with the lowest energy per molecule. For 33 layers the change of work function was off by 0.5 to 0.6 eV (69 to 87%, by the functional), mostly too negative, which is about as poor as guessing one value. Only 8 of those were measured from a clean face, and there rev-vdW-DF2 was off by 0.4 eV (56%). The tilts of 22 were off by 23° (109%), mostly too large. The thicknesses of 13 were off by 18%, and the densities of 18 by 19%, both mostly too small. The energies are unchecked. A second, harder search of 55 random layers found a packing over 0.1 eV lower for 3 of them, by up to 0.3 eV (16%). It moved their changes of work function, which depend strongly on the packing, by about 0.14 eV (12%) on average, and by up to 1.6 eV. Finer k-points moved 16 layers' energies by at most 0.02 eV (0.3% on average). The layer is a perfect crystal with at most three molecules in its cell, on a flat face. So small a cell can space the heads unevenly, which overstates a layer's crowding. A real layer has disordered chains, domains and pinholes, and may rebuild the face, as thiolates do on Cu, Ag and Au by binding adatoms. The search started from the stated form of the head, with acidic protons free to move, so another form may be lower. No barrier to forming the layer, or to its falling apart, was calculated. The energies leave out the entropy that a gas loses on binding, and any solvent, so they don't by themselves say which density forms. ", "face": {"name": "bare monoclinic HfO₂(001)", "made": "The slab was cut from the bulk crystal, with 4 trilayers, of which the lowest is held. Its back is bare and relaxed. It keeps the lattice constants of r²SCAN+rVV10, and was relaxed again in each layer's own cell.", "reference": "In some cells the clean face takes another form, which in rev-vdW-DF2 lowers its energy by 0.26 eV per nm², and changes its work function by +0.32 eV. The energies and changes of work function all count from that form, whose gain per area and vacuum level are from runs in one such cell."}, "molecule": {"formula": "C₆H₆F₉O₃P", "smiles": "OP(=O)(O)CCC(F)(F)C(F)(F)C(F)(F)C(F)(F)F", "R": "1H,1H,2H,2H-perfluorohexyl"}, "equation": "R–PO(OH)₂ → RPO₃H* + H*", "notation": "* marks what is on the face, and a negative energy is downhill from the clean face and the gas. The H* is on one of the face's anions. A tilt is from the face's normal, and the thickness runs from the clean face's highest atom to each molecule's highest, both other than H, and is averaged over the cell's molecules. The change of work function is that of the vacuum level over the face, against that under the slab. It leaves out band bending.", "layers": [{"molecules_per_nm²": 3.79, "area_per_molecule_Å²": 26.4, "molecules_in_the_cell": 1, "k_points": "3×3", "energy_of_the_equation_per_molecule_eV": {"rev-vdW-DF2": -3.82, "r²SCAN+rVV10": -4.28, "optB88-vdW": -4.27, "BEEF-vdW": -3.15}, "energy_per_area_in_rev-vdW-DF2_eV_per_nm²": -14.5, "change_of_work_function_eV": {"rev-vdW-DF2": -0.19, "r²SCAN+rVV10": -0.19, "optB88-vdW": -0.19, "BEEF-vdW": -0.13}, "tilt_of_each_tail_degrees": [26], "thickness_Å": 9.6, "gauche_bonds_within_the_cell's_tails": 0, "each_molecule's_bonds_to_the_face_Å": ["O–Hf 2.19, O–Hf 2.24, O–Hf 2.46"], "packings_relaxed_with_the_potential": 240, "DFT's_other_packings_above_it_eV_per_molecule": [0.02, 0.07, 0.29]}, {"molecules_per_nm²": 2.53, "area_per_molecule_Å²": 39.6, "molecules_in_the_cell": 2, "k_points": "2×3", "energy_of_the_equation_per_molecule_eV": {"rev-vdW-DF2": -4.13, "r²SCAN+rVV10": -4.69, "optB88-vdW": -4.52, "BEEF-vdW": -3.34}, "energy_per_area_in_rev-vdW-DF2_eV_per_nm²": -10.4, "change_of_work_function_eV": {"rev-vdW-DF2": -1.43, "r²SCAN+rVV10": -1.43, "optB88-vdW": -1.43, "BEEF-vdW": -1.35}, "tilt_of_each_tail_degrees": [68, 49], "thickness_Å": 7.3, "gauche_bonds_within_the_cell's_tails": 0, "each_molecule's_bonds_to_the_face_Å": ["O–Hf 2.12, O–Hf 2.18, O–Hf 2.32, O–Hf 2.38", "O–Hf 2.22, O–Hf 2.24, O–Hf 2.27, O–Hf 2.34"], "packings_relaxed_with_the_potential": 458, "DFT's_other_packings_above_it_eV_per_molecule": [0.04, 0.17], "notes_on_the_results": {"doubts": ["Protons moved as it relaxed. In each cell the molecules have given 4 to the face, where by the equation they give 2. The values are of the relaxed structure.", "One of the face's O has moved by 2.7 Å under the layer, and the values include that change of the face."]}}, {"molecules_per_nm²": 1.9, "area_per_molecule_Å²": 52.8, "molecules_in_the_cell": 1, "k_points": "2×3", "energy_of_the_equation_per_molecule_eV": {"rev-vdW-DF2": -4.58, "r²SCAN+rVV10": -5.2, "optB88-vdW": -5.01, "BEEF-vdW": -3.8}, "energy_per_area_in_rev-vdW-DF2_eV_per_nm²": -8.7, "change_of_work_function_eV": {"rev-vdW-DF2": -1.36, "r²SCAN+rVV10": -1.36, "optB88-vdW": -1.36, "BEEF-vdW": -1.31}, "tilt_of_each_tail_degrees": [74], "thickness_Å": 5.3, "gauche_bonds_within_the_cell's_tails": 0, "each_molecule's_bonds_to_the_face_Å": ["O–Hf 2.22, O–Hf 2.22, O–Hf 2.28, O–Hf 2.29, O–Hf 2.33"], "packings_relaxed_with_the_potential": 238, "DFT's_other_packings_above_it_eV_per_molecule": [0.05, 0.12], "notes_on_the_results": {"doubts": ["Protons moved as it relaxed. In each cell the molecules have given 2 to the face, where by the equation they give 1. The values are of the relaxed structure.", "One of the face's O has moved by 3.0 Å under the layer, and the values include that change of the face."]}}], "between_the_densities": {"molecules_per_nm²_with_the_lowest_energy_per_molecule": {"rev-vdW-DF2": 1.9, "r²SCAN+rVV10": 1.9, "optB88-vdW": 1.9, "BEEF-vdW": 1.9}, "one_density_is_within_0.05_eV_of_the_lowest_in_every_method": true, "energy_of_each_added_molecule_eV": {"from 1.90 to 2.53 per nm²": {"rev-vdW-DF2": -2.8, "r²SCAN+rVV10": -3.2, "optB88-vdW": -3.1, "BEEF-vdW": -2.0}, "from 2.53 to 3.79 per nm²": {"rev-vdW-DF2": -3.2, "r²SCAN+rVV10": -3.5, "optB88-vdW": -3.8, "BEEF-vdW": -2.8}}, "note": "An added molecule's energy is a small difference between two layers, which magnifies their errors several times."}, "structure_of_one_layer": {"molecules_per_nm²": 3.79, "cell_Å": [[5.089, 0.0, 0.0], [0.0, 5.184, 0.0], [0.0, 0.0, 42.0]], "atoms_Å": ["O 4.04 3.69 1.00 held", "O 1.29 1.03 1.26 held", "Hf 2.81 4.95 1.89 held", "Hf 0.11 2.40 2.10 held", "O 1.55 3.67 2.67 held", "O 3.63 1.30 3.00 held", "O 3.93 3.96 3.58", "O 0.87 1.60 4.00", "Hf 2.47 2.81 4.46", "Hf 4.75 0.22 4.83", "O 1.24 4.18 5.29", "O 3.18 1.30 5.75", "O 3.60 3.85 6.16", "O 0.44 0.98 6.67", "Hf 2.07 4.96 7.11", "Hf 4.31 2.37 7.47", "O 0.84 3.57 7.94", "O 2.76 1.31 8.38", "O 3.19 3.94 8.80", "O 0.01 1.57 9.30", "Hf 1.65 2.74 9.74", "Hf 3.98 0.15 10.15", "O 0.50 4.17 10.63", "O 2.16 0.97 10.87", "O 4.50 1.32 11.92", "P 3.79 2.57 12.46", "O 3.04 3.41 11.36", "O 4.85 3.55 13.12", "C 2.68 2.14 13.79", "C 3.41 1.35 14.88", "C 2.44 0.87 15.94", "F 1.68 1.92 16.41", "F 1.54 -0.04 15.39", "C 3.15 0.18 17.14", "F 3.71 -0.98 16.66", "F 4.15 1.01 17.56", "C 2.27 -0.17 18.38", "F 1.71 0.97 18.87", "F 1.28 -1.02 18.00", "C 3.04 -0.84 19.58", "F 2.13 -1.16 20.53", "F 3.68 -1.96 19.19", "F 3.94 0.02 20.11", "H 5.38 3.95 12.36", "H 2.24 3.07 14.20", "H 1.87 1.55 13.34", "H 3.92 0.47 14.46", "H 4.18 1.98 15.37", "H 1.46 0.24 10.89"]}, "run_times": ["rev-vdW-DF2 relaxation of a molecule in VASP, with the learned potential PET-MAD-S choosing the steps, 4 runs (25 atoms): 534 to 1,368 s each on 32 vCPUs (AMD EPYC, Intel Xeon).", "single points of a molecule in VASP, in rev-vdW-DF2, optB88-vdW, BEEF-vdW (25 atoms): 725 s on 32 vCPUs (AMD EPYC).", "single points of a molecule in VASP, in r²SCAN+rVV10 (25 atoms): 370 s on 32 vCPUs (AMD EPYC).", "search over packings with the learned potential PET-MAD-S and D3, 22 runs (37 to 73 atoms): 171 to 562 s each on 16 vCPUs (AMD EPYC, Intel Xeon).", "rev-vdW-DF2 relaxation in VASP, with the learned potential PET-MAD-S choosing the steps, 9 runs (24 to 49 atoms): 194 to 2,013 s each on 16 vCPUs (AMD EPYC, Intel Xeon).", "single points in VASP, in rev-vdW-DF2, optB88-vdW, BEEF-vdW, 3 runs (24 to 49 atoms): 328 to 2,069 s each on 16 vCPUs (AMD EPYC).", "single points in VASP, in r²SCAN+rVV10, 6 runs (24 to 122 atoms): 206 to 1,842 s each on 32 vCPUs (AMD EPYC, Intel Xeon).", "single points in VASP, in rev-vdW-DF2, with spin (49 atoms): 292 s on 16 vCPUs (AMD EPYC).", "search over packings with the learned potential PET-MAD-S and D3, 11 runs (98 to 122 atoms): 724 to 1,686 s each on 32 vCPUs (AMD EPYC, Intel Xeon).", "rev-vdW-DF2 relaxation in VASP, with the learned potential PET-MAD-S choosing the steps, 8 runs (72 to 122 atoms): 291 to 3,002 s each on 32 vCPUs (AMD EPYC, Intel Xeon).", "single points in VASP, in rev-vdW-DF2, optB88-vdW, BEEF-vdW, 3 runs (72 to 122 atoms): 572 to 1,190 s each on 32 vCPUs (AMD EPYC, Intel Xeon).", "single points in VASP, in rev-vdW-DF2, with spin, 2 runs (73 to 122 atoms): 381 to 873 s each on 32 vCPUs (AMD EPYC, Intel Xeon)."]}